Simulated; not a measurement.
{"property": "segregation of a dopant, solute or vacancy to a planar fault", "host": "GaSb", "host_structure": "zinc-blende", "fault": "intrinsic stacking fault on (1 1 1)", "guest": "Ca on a site of Ga, at a charge of −1", "series": ["Guests on sites of Ga at the intrinsic stacking fault on (1 1 1) in zinc-blende GaSb"], "definition": "A segregation energy is that of the cell with the guest at a site, less that with it at the reference, 13.7 Å from the fault's middle. A negative one means that the fault binds the guest. The cell has a uniform background of opposite charge, and no free carriers. The record is for this charge alone, which needn't be the stable one. The fault is polar: in r²SCAN an electron's potential energy steps by −0.018 eV across it, as the height rises towards the cation face. So a negative guest lies 0.018 eV higher anywhere below the fault, until free carriers screen the step. Its energies are shifted to count from the crystal on the other side, with the repeated cell's own field taken out. Every method takes r²SCAN's step, so they agree more than they otherwise would.", "method": "r²SCAN, with plane waves and PAW, in a fixed periodic cell of 192 sites, in which the faults lie 28 Å apart and the guest 15.0 Å from its images. The learned potential PET-MAD, which knows no charge, relaxed 20 starts, with the guest or its neighbours pushed off each site. r²SCAN relaxed every atom, from each ideal site, shaken and without symmetry. The plane waves faded out smoothly about a cutoff of 360 eV, with Gaussian smearing of 0.01 eV, and energies are taken to zero width. The k-mesh was 2×2×1, shifted off Γ. The DFT code's search for lower electronic states ran on each final structure, and included magnetic ones. HSE06 and PBEsol repeated the main sites as single points on r²SCAN's structures, at 300 and 300 eV. The structures were scaled by 0.997 for PBEsol, which brings the pure host to that functional's own volume. There is no spin–orbit coupling, and no vibration or temperature. Neighbours are listed out to 3.24 Å, or to 1.22 times the nearest one's distance if that is more.", "known_errors": "No segregation energy has been checked against a measurement. Wider or longer cells moved ten guests' energies by 0.003 eV (3%) on average, and at most by 0.019. A search with about three times the starts, and harder shakes, changed one of 32 cases drawn at random by over 0.01 eV: an interstitial H, by 0.08. None of those guests had a lone pair.", "segregation_energy_on_the_site_nearest_the_fault's_middle_eV": {"r2SCAN": -0.148, "HSE06": -0.131, "PBEsol": -0.139}, "agreement": "The methods agree on the sign. They span 0.017, or 12% of their mean size.", "sites": [{"height_ang": 0.45, "segregation_energy_eV": {"r2SCAN": -0.148, "HSE06": -0.131, "PBEsol": -0.139}, "r2SCAN": {"without_the_guest": {"stacking": "hexagonal", "neighbours_ang": "3 Sb at 2.658, 1 Sb at 2.669", "bader_charge_e": 0.38}, "neighbours_ang": "3 Sb at 2.945, 1 Sb at 2.961", "move_off_the_site_ang": 0.06, "bader_charge_e": 1.39, "gap_on_a_mesh_that_misses_the_band_edges_eV": 0.96}}, {"height_ang": -3.12, "segregation_energy_eV": {"r2SCAN": -0.047, "HSE06": -0.042, "PBEsol": -0.049}, "r2SCAN": {"without_the_guest": {"stacking": "hexagonal", "neighbours_ang": "3 Sb at 2.656, 1 Sb at 2.670", "bader_charge_e": 0.38}, "neighbours_ang": "1 Sb at 2.929, 3 Sb at 2.935", "move_off_the_site_ang": 0.02, "bader_charge_e": 1.38, "gap_on_a_mesh_that_misses_the_band_edges_eV": 0.99}}, {"height_ang": 4.0, "segregation_energy_eV": {"r2SCAN": -0.083}, "r2SCAN": {"without_the_guest": {"stacking": "cubic", "neighbours_ang": "4 Sb at 2.656", "bader_charge_e": 0.38}, "neighbours_ang": "3 Sb at 2.940, 1 Sb at 2.967", "move_off_the_site_ang": 0.12, "bader_charge_e": 1.38, "gap_on_a_mesh_that_misses_the_band_edges_eV": 0.96}}, {"height_ang": 11.08, "segregation_energy_eV": {"r2SCAN": -0.002}, "r2SCAN": {"without_the_guest": {"stacking": "cubic", "neighbours_ang": "4 Sb at 2.655", "bader_charge_e": 0.38}, "neighbours_ang": "4 Sb at 2.935", "move_off_the_site_ang": 0.06, "bader_charge_e": 1.38, "gap_on_a_mesh_that_misses_the_band_edges_eV": 1.03}}, {"height_ang": -13.74, "role": "the reference", "stands_at_eV": 0.018, "r2SCAN": {"without_the_guest": {"stacking": "cubic", "neighbours_ang": "4 Sb at 2.655", "bader_charge_e": 0.38}, "neighbours_ang": "4 Sb at 2.935", "move_off_the_site_ang": 0.05, "bader_charge_e": 1.38, "gap_on_a_mesh_that_misses_the_band_edges_eV": 1.05}}], "clean_fault_r2SCAN": {"energy_mJ_per_m2": 48.8, "expansion_along_the_normal_ang": 0.031, "volume_for_each_site_ang3": 28.86}, "perfect_crystal_r2SCAN": {"space_group": "F-43m (216)", "unstrained_cell_to_which_the_indices_refer": {"a_ang": 6.132, "b_ang": 6.132, "c_ang": 6.132, "alpha": 90.0, "beta": 90.0, "gamma": 90.0}, "bulk_modulus_at_fixed_shape_and_sites_GPa": 54, "unstrained_gap_eV": 0.42}, "structures_r2SCAN": {"about": "The atoms are those nearest the guest, in Å from it, with z along the fault's normal.", "cell_ang": [[13.009, -7.511, 0.0], [0.0, 15.021, 0.0], [0.0, 0.0, 28.356]], "at_a_height_of_0.45_ang": ["Ca 0.000 0.000 0.000", "Sb -2.418 -1.397 -0.934", "Sb 0.000 2.793 -0.934", "Sb 2.418 -1.398 -0.934", "Sb 0.001 -0.001 2.961", "Sb 0.000 -0.001 -4.326", "Ga -2.228 -1.288 -3.542", "Ga 0.001 2.573 -3.543", "Ga 2.230 -1.288 -3.542", "Ga 2.178 3.837 0.044", "Ga 4.412 -0.034 0.044", "Ga -2.180 3.836 0.045", "Ga -4.414 -0.034 0.044", "Ga -2.235 -3.807 0.044", "Ga 2.233 -3.808 0.044", "Ga -2.174 -1.257 3.686", "Ga 0.002 2.512 3.687", "Ga 2.178 -1.256 3.687"], "at_the_reference": ["Ca 0.000 0.000 0.000", "Sb 0.004 0.002 2.933", "Sb 0.003 -2.745 -1.040", "Sb -2.376 1.375 -1.040", "Sb 2.378 1.373 -1.039", "Ga -2.188 -1.263 3.572", "Ga 0.003 2.533 3.573", "Ga 2.195 -1.264 3.573", "Ga -2.169 -3.823 -0.077", "Ga -4.395 0.033 -0.077", "Ga -2.223 3.795 -0.077", "Ga 2.175 -3.823 -0.077", "Ga 2.229 3.794 -0.077", "Ga 4.400 0.033 -0.077", "Ga 0.003 -2.571 -3.643", "Ga -2.224 1.287 -3.643", "Ga 2.230 1.287 -3.642"]}, "run_times": ["r²SCAN relaxation of the perfect crystal, in the DFT code (2 atoms): 9 s on 8 vCPUs (AMD EPYC).", "r²SCAN relaxation of a fault, with single points of it and of the perfect crystal, in the DFT code, 2 runs (16 to 28 atoms): 70 to 165 s each on 16 vCPUs (AMD EPYC).", "a search of a guest's sites and forms on the learned potential PET-MAD (192 atoms): 79 s on 16 vCPUs (Intel Xeon).", "r²SCAN runs of the wide cell without a guest, in the DFT code, 2 runs (192 atoms): 41 to 234 s each on 16 vCPUs (AMD EPYC, Intel Xeon).", "r²SCAN relaxation and single point of a guest at one site, in the DFT code, 5 runs (192 atoms): 684 to 1,208 s each on 16 vCPUs (AMD EPYC, Intel Xeon).", "HSE06 single points on r²SCAN's structures, in the DFT code (192 atoms): 82 s on one H100.", "PBEsol search for the perfect crystal's volume, in the DFT code (2 atoms): 5 s on 8 vCPUs (AMD EPYC).", "PBEsol single points on r²SCAN's structures, in the DFT code, 3 runs (192 atoms): 318 to 956 s each on 16 vCPUs (Intel Xeon 6975P-C)."]}